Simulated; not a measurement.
{"formula": "Rb4K2Be2O5", "space_group": "C2/m", "property": "band gap", "method": {"name": "HSE06, without phonons or spin–orbit coupling, but for the values that name the coupling", "program": "dft", "known_error": "In our tests on 150 semiconductors to which it gave 1 to 4 eV, HSE06 missed the measured gap by 0.3 eV on average, and was up to about 1 eV too narrow in ionic ones."}, "values": {"band_gap_eV": 3.65, "gap_type": "direct", "valence_top_at": "Γ", "conduction_bottom_at": "Γ", "least_direct_gap_eV": 3.65, "band_gap_with_spin_orbit_eV": 3.65}, "structure": {"cell": {"a": 6.582, "b": 11.31, "c": 6.486, "beta": 95.87}, "sites": [["Rb", "4g", 0, 0.2429, 0], ["Rb", "4i", 0.3393, 0, 0.682], ["K", "4h", 0, 0.2264, 0.5], ["Be", "4i", 0.1792, 0, 0.1864], ["O", "2a", 0, 0, 0], ["O", "8j", 0.2316, 0.3803, 0.7211]], "relaxed_in": "r²SCAN", "starting_structure": "a guess, made by putting other elements into another crystal's structure, and relaxing or resizing it with learned potentials"}, "ground_state": {"method": "r²SCAN", "program": "dft", "energy_above_hull_meV_per_atom": 7, "band_gap_eV": 2.75, "magnetic_order": "none"}, "notes_on_the_results": {"notes": ["Spin–orbit coupling doesn't change the gap in r²SCAN on this structure, and so is taken not to change HSE06's."]}, "run_times": {"this_property": ["HSE06 single point with band energies (13 atoms, 36 k-points, bands at 3 k-points): 30 s on 16 vCPUs (Intel Xeon).", "r²SCAN+SOC single point with band energies (13 atoms, 36 k-points, with a search for the band edges over many further k-points): 32 s on 16 vCPUs (AMD EPYC).", "Together these used 17 vCPU-minutes.", "Of these, the runs added for a study of the band edges with spin–orbit coupling (methods run: r²SCAN+SOC) used 8.5 vCPU-minutes.", "A calculation may also rest on runs that weren't added for it."]}}